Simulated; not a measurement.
{"subject": "a clean grain boundary", "material": "WSi2 (C11b)", "boundary": "(203)[010] symmetric tilt boundary", "method": "Plane-wave PAW DFT in our DFT code, at 0 K, without vibrations or spin–orbit coupling. The cell is a periodic bicrystal of 132 atoms, with two equivalent boundaries about 15 Å apart. r²SCAN relaxed its atoms (to 0.01 eV/Å, from a shaken start in place of the program's test for saddles) and its third vector, with the other two held at r²SCAN's bulk lattice. The boundary's energy is the bicrystal's excess over the perfect crystal, on the same k-points in the plane. The work of separation is the energy to part one boundary into two faces in 2 times its repeat, so it has no plastic work and no larger reconstruction. The faces are as the cut leaves them, and may keep part of the boundary. They may also be rough, or rebuild within that repeat as they relax. r²SCAN relaxed the faces on a coarser mesh, and their energy is on one as fine as the bicrystal's. Wherever its k-points in the plane aren't the bicrystal's, the work counts from a further single point of the bicrystal on them. The values in PBEsol and RPBE are single points on r²SCAN's structures, scaled evenly to each method's own bulk volume. The bicrystal's mesh has 56 k-points, a Gaussian smearing of 0.15 eV is extrapolated to none, and the smooth cutoff's middle is 450 eV in r²SCAN, 450 eV in PBEsol and 450 eV in RPBE. The search for lower electronic states was on for these energies.", "search": "Potentials only proposed the structures. 796 trials, many with annealing, varied the grains' slide and the boundary's number of atoms, in one coincidence cell alone, at the crystal's own composition. Most ran on the learned potential NEP89, and the learned potential PET-MAD ranked the best. The first two searches, which were independent, ended on the same energy. r²SCAN relaxed 3 candidates, and this is the lowest that ended soundly, or the simplest within 0.003 J/m² plus 0.7% of it. The cut is the weakest that the potential found in 754 trials, in the boundary's own repeat and a larger one. It tried flat and wavy cuts, and others from annealing which side each atom goes to, on a fitted count of broken bonds.", "lab_check": "Our energies of conducting compounds' boundaries have no lab check, as we found no usable measurement.", "our_tests": "These are of samples from all our crystals. Of 62 boundaries searched again, about three times as long and from other seeds, 4 fell by 3 to 5% in energy and no other by over 1%. In 30, grains 1.7 times as thick changed the energy by 1.3% on average (at most 6.5%), and the excess volume by 0.03 Å (10% of its mean). Relaxing 13 again, with no symmetry and the program's own tolerances and test for saddles, left 12 within 0.5%, while one grain of the other transformed. On six, VASP's r²SCAN was within 3% of our DFT code's in the work of separation, and in the energy within 4%, or 0.003 J/m² for a twin of 0.02.", "doubts": ["Its work of separation is an upper bound, as a larger repeat or a further search may find a weaker cut.", "Some of these results are doubtful; see the notes after them."], "geometry": {"relation": "The upper grain is the lower one turned by 180° about the boundary's normal.", "disorientation_deg": 63, "lower_grain's_directions": {"x": "[010]", "y": "[-302]"}, "r²SCAN_lattice_constants_A": [3.212, 3.212, 7.804], "in_series": ["symmetric tilt about [010], at 117° (the tilt angle, which is 0° on (001))", "twins by 180° about the boundary's normal"]}, "boundary_energy_J_m2": {"r²SCAN": 2.133, "PBEsol": 2.137, "RPBE": 1.921}, "work_of_separation_J_m2": {"r²SCAN": 3.26, "PBEsol": 3.56, "RPBE": 2.73}, "agreement": "The methods agree on the sign of the boundary's energy, and span 10% of r²SCAN's value. The methods agree on the sign of the work of separation, and span 25% of r²SCAN's value.", "r²SCAN_plain_faces": {"about": "r²SCAN relaxed the perfect crystal's slab, 14 Å thick or more and in its smallest repeat, at the flat cut on this plane that the potential found weakest. Where the grains' planes differ, it's the mean of their two slabs. They weren't rebuilt, and here lie well above the faces that the boundary's own cut leaves. The work to those faces is the work of that cleaving less the boundary's energy.", "work_of_cleaving_the_perfect_crystal_J_m2": 5.9, "work_of_separation_to_those_faces_J_m2": 3.77}, "r²SCAN_form": {"about": "A bond joins unlike atoms within 3.27 Å, so any between like atoms go uncounted. An atom is disturbed if its nearest shells, of twelve or more atoms, lie, as a root mean square, over a tenth of the shortest bond from their places in either grain. A hole's radius is the distance from its middle to the nearest nucleus. Counts are for one boundary.", "excess_volume_A3_per_A2": 0.28, "repeat_in_coincidence_cells": 1, "repeat's_area_A2": 58.9, "the_boundary's_plane_is": "no mirror or glide plane", "disturbed_atoms_per_nm2": 45.8, "net_bonds_missing_per_nm2": 10.2, "bonds_cut_in_separation_per_nm2": 26.3, "shortest_distances_A": {"bicrystal": {"Si–Si": 2.23, "Si–W": 2.42, "W–W": 3.06}, "bulk": {"Si–Si": 2.58, "Si–W": 2.61, "W–W": 3.21}}, "roomiest_hole's_radius_A": {"bicrystal": 2.15, "bulk": 1.74}}, "r²SCAN_sites": {"about": "The 12 most disturbed of the boundary's unlike sites, and then the bulk's.", "columns": ["element", "height_over_the_boundary_A", "in_each_repeat", "bonds", "shortest_bond_A", "mean_bond_A", "voronoi_volume_A3"], "rows": [["Si", 0.09, 1, 5, 2.5, 2.58, 14.6], ["Si", 1.02, 1, 4, 2.42, 2.63, 13.8], ["W", -0.45, 1, 7, 2.53, 2.59, 15.5], ["Si", -0.5, 1, 4, 2.62, 2.74, 16.1], ["W", 1.68, 1, 8, 2.5, 2.64, 14.8], ["W", 0.94, 1, 9, 2.55, 2.64, 14.7], ["Si", -0.29, 1, 3, 2.5, 2.58, 14.1], ["Si", -0.85, 1, 6, 2.53, 2.66, 15.2], ["W", -1.36, 1, 10, 2.42, 2.6, 13.3], ["W", -2.12, 1, 9, 2.5, 2.56, 13.3], ["Si", -1.84, 1, 4, 2.5, 2.7, 14.3], ["Si", -1.19, 1, 5, 2.52, 2.63, 13.8], ["W", "bulk", null, 10, 2.61, 2.61, 13.4], ["Si", "bulk", null, 5, 2.61, 2.61, 13.4]]}, "r²SCAN_other_forms": [{"repeat_in_coincidence_cells": 1, "boundary_energy_J_m2": 2.2, "excess_volume_A3_per_A2": 0.35}, {"repeat_in_coincidence_cells": 1, "boundary_energy_J_m2": 2.208, "excess_volume_A3_per_A2": 0.29}], "r²SCAN_structure": {"about": "The relaxed bicrystal, in Cartesian Å. One boundary lies at z = 15.31, and the other at about 0.", "cell": [[3.212, 0.0, 0.0], [0.0, 18.342, 0.0], [0.0, 0.0, 30.627]], "atoms": ["Si 0.00 17.34 0.09", "W 1.61 7.68 0.61", "W 0.00 11.84 0.94", "Si 1.61 0.95 1.02", "Si 0.00 5.87 1.46", "W 1.61 16.27 1.68", "Si 1.61 10.03 1.74", "Si 1.61 4.00 1.84", "Si 0.00 14.23 2.14", "W 0.00 2.16 2.52", "Si 0.00 8.12 2.62", "Si 1.61 12.33 2.93", "Si 1.61 0.08 3.17", "W 1.61 6.25 3.37", "Si 0.00 16.48 3.68", "W 0.00 10.38 3.80", "Si 0.00 4.31 3.93", "W 1.61 14.55 4.34", "Si 1.61 2.35 4.53", "Si 1.61 8.48 4.61", "Si 0.00 12.62 5.07", "W 0.00 0.39 5.15", "Si 0.00 6.51 5.35", "Si 1.61 16.77 5.79", "Si 1.61 10.67 5.84", "W 1.61 4.55 5.99", "Si 0.00 14.81 6.41", "Si 0.00 2.62 6.60", "W 0.00 8.74 6.63", "W 1.61 12.89 7.15", "Si 1.61 0.64 7.20", "Si 1.61 6.79 7.36", "W 0.00 17.05 7.83", "Si 0.00 10.96 7.90", "Si 0.00 4.82 8.02", "Si 1.61 15.11 8.52", "W 1.61 2.87 8.65", "Si 1.61 8.99 8.67", "Si 0.00 13.16 9.20", "Si 0.00 0.93 9.25", "W 0.00 7.04 9.40", "Si 1.61 17.30 9.89", "W 1.61 11.20 9.95", "Si 1.61 5.11 10.09", "W 0.00 15.40 10.53", "Si 0.00 3.15 10.70", "Si 0.00 9.26 10.78", "Si 1.61 13.46 11.26", "W 1.61 1.20 11.29", "Si 1.61 7.31 11.47", "Si 0.00 11.56 11.87", "Si 0.00 17.58 11.94", "W 0.00 5.34 12.14", "Si 1.61 15.67 12.67", "Si 1.61 3.44 12.85", "W 1.61 9.52 12.85", "Si 0.00 1.54 13.19", "W 0.00 13.81 13.20", "Si 0.00 7.45 13.47", "W 1.61 17.84 13.95", "Si 0.00 11.37 14.12", "Si 1.61 5.47 14.46", "Si 0.00 15.95 14.81", "W 0.00 3.57 14.87", "Si 1.61 13.24 15.02", "Si 0.00 8.90 15.17", "Si 0.00 1.00 15.40", "W 1.61 10.66 15.92", "W 0.00 6.50 16.26", "Si 1.61 17.39 16.33", "Si 0.00 12.47 16.77", "W 1.61 2.07 17.00", "Si 1.61 8.31 17.06", "Si 1.61 14.34 17.15", "Si 0.00 4.12 17.46", "W 0.00 16.18 17.83", "Si 0.00 10.22 17.93", "Si 1.61 6.01 18.25", "Si 1.61 18.26 18.48", "W 1.61 12.10 18.68", "Si 0.00 1.86 19.00", "W 0.00 7.96 19.11", "Si 0.00 14.03 19.25", "W 1.61 3.79 19.66", "Si 1.61 15.99 19.85", "Si 1.61 9.87 19.92", "Si 0.00 5.72 20.38", "W 0.00 17.95 20.47", "Si 0.00 11.84 20.66", "Si 1.61 1.57 21.10", "Si 1.61 7.67 21.15", "W 1.61 13.79 21.31", "Si 0.00 3.53 21.73", "Si 0.00 15.72 21.92", "W 0.00 9.61 21.95", "W 1.61 5.45 22.47", "Si 1.61 17.70 22.52", "Si 1.61 11.55 22.67", "W 0.00 1.29 23.14", "Si 0.00 7.39 23.21", "Si 0.00 13.52 23.33", "Si 1.61 3.23 23.83", "W 1.61 15.47 23.96", "Si 1.61 9.36 23.99", "Si 0.00 5.18 24.51", "Si 0.00 17.41 24.56", "W 0.00 11.30 24.71", "Si 1.61 1.04 25.20", "W 1.61 7.14 25.26", "Si 1.61 13.24 25.41", "W 0.00 2.95 25.85", "Si 0.00 15.19 26.01", "Si 0.00 9.08 26.09", "Si 1.61 4.88 26.58", "W 1.61 17.15 26.61", "Si 1.61 11.04 26.78", "Si 0.00 6.78 27.18", "Si 0.00 0.76 27.25", "W 0.00 13.01 27.45", "Si 1.61 2.68 27.98", "Si 1.61 14.90 28.16", "W 1.61 8.83 28.16", "Si 0.00 16.80 28.51", "W 0.00 4.54 28.51", "Si 0.00 10.89 28.79", "W 1.61 0.50 29.27", "Si 0.00 6.97 29.43", "Si 1.61 12.87 29.78", "Si 0.00 2.39 30.13", "W 0.00 14.78 30.18", "Si 1.61 5.10 30.34", "Si 0.00 9.44 30.48"]}, "notes_on_the_results": {"doubts": ["Few or none of the search's random starts led straight to this form, so a lower one may well exist."]}, "run_times": ["search for the boundary's low forms, on the learned potential NEP89 (in LAMMPS) and the learned potential PET-MAD, 2 runs: 544 to 605 s each on 16 vCPUs (AMD EPYC, Intel Xeon).", "r²SCAN relaxation of the bulk, in our DFT code (3 atoms): 136 s on 16 vCPUs (AMD EPYC).", "r²SCAN relaxation of one form of the boundary, with single points of it and of the perfect crystal, in our DFT code, 3 runs (132 atoms): 248 to 586 s each on 32 vCPUs (Intel Xeon).", "r²SCAN single points of the bicrystal and the perfect crystal, in our DFT code, 3 runs (132 atoms): 256 to 616 s each on 32 vCPUs (AMD EPYC).", "search for the weakest cut, on the learned potential PET-MAD, 2 runs (132 to 264 atoms): 249 to 362 s each on 16 vCPUs (AMD EPYC).", "r²SCAN relaxation and single point of the cleaved cell, in our DFT code, 2 runs (132 atoms): 482 to 760 s each on 32 vCPUs (AMD EPYC).", "search for the weakest cut, by annealing on broken bonds and then on the learned potential PET-MAD, 2 runs (132 to 264 atoms): 259 to 546 s each on 16 vCPUs (AMD EPYC).", "r²SCAN relaxation and single point of the cleaved cell, in our DFT code, 2 runs (63 to 264 atoms): 27 to 99 s each on one H100.", "r²SCAN single point of the bicrystal, on the k-points of its wider cleaved cell, in our DFT code (132 atoms): 32 s on one H100.", "PBEsol relaxation of the bulk, in our DFT code (3 atoms): 106 s on 16 vCPUs (AMD EPYC).", "PBEsol single points of the bicrystal and the perfect crystal, in our DFT code (132 atoms): 233 s on 32 vCPUs (AMD EPYC).", "PBEsol single point of the cleaved cell, in our DFT code (264 atoms): 44 s on one H100.", "PBEsol single point of the bicrystal, on the k-points of its wider cleaved cell, in our DFT code (132 atoms): 24 s on one H100.", "RPBE relaxation of the bulk, in our DFT code (3 atoms): 105 s on 16 vCPUs (AMD EPYC).", "RPBE single points of the bicrystal and the perfect crystal, in our DFT code (132 atoms): 227 s on 32 vCPUs (Intel Xeon).", "RPBE single point of the cleaved cell, in our DFT code (264 atoms): 50 s on one H100.", "RPBE single point of the bicrystal, on the k-points of its wider cleaved cell, in our DFT code (132 atoms): 33 s on one H100.", "search for the perfect crystal's weakest flat cut, on the learned potential PET-MAD (63 atoms): 30 s on 8 vCPUs (Intel Xeon)."]}